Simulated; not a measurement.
{"series": "Reactions with GeH4 in the gas: exchange of ligands, by its Ge–H, at a precursor's acac", "what_changes": "the precursor, which may be a fragment of one or the product of its earlier exchanges, and may never have been made", "about": "These values are gathered from the members' own records, and the series may have further members that aren't given here. A pair of members is compared in the methods that have both. The methods disagree on it if two put it in opposite orders, each by more than any stated margin, and it's otherwise too close to tell if one is within that margin. Signs are counted likewise. A percentage is null where the mean size is within the margin. Agreement between methods doesn't show that they're right.", "quantities": [{"quantity": "the reaction's enthalpy at 298 K, in kJ/mol", "methods_and_checks": ["Single points in def2-TZVPD in PySCF, on ωB97X-D3(BJ) structures (or in a few cases ωB97X-V's) that the learned potential OrbMol-v2 proposed, with harmonic thermal terms. Each is one reaction of free molecules in the gas, which was listed by rule, and the pair may react faster in another way. Against measurements on small molecules, ωB97M-V missed three of our five marks. Its reaction enthalpies are off by 7 kJ/mol on average (8%) in 27 cases with no transition metal, which passed, and by 20 (24%) in 14 with one, which missed. Its 16 rates of abstraction are off threefold on average, which passed. Its 12 other rates are off twentyfold, and their changes between like cases by 106%, which missed. The worst are its only two of transition metals: Ti(NMe2)4 with NH3 is ten million times too slow, for no known reason, and Fe(CO)4 with H2, which changes spin, 20,000 times too fast. Its 20 activation energies are off by 7 kJ/mol (42%), which missed. In that order CCSD(T), which lacks that Ti case, is off by 6%, 16%, elevenfold, eightfold and 21%. Four more cases have no calculated rate. Nearly all the rates are of silanes and germanes, and none is of Mo, W, Ru, Rh or Ir, nor of an exchange between centres, a silylation, an addition to an oxo or a transfer of O."], "members": [{"member": "Ir(acac)(CO)2 + GeH4 → IrH(CO)2 + GeH3OC(CH3)(CHC(CH3)(O)) (acac is acetylacetonate, C5H7O2)", "ωB97M-V": 201.4, "PW6B95-D3(BJ)": 199.8, "PBE0-D3(BJ)": 205.9, "r²SCAN-D4": 216.1}, {"member": "Rh(C2H4)2(acac) + GeH4 → RhH(C2H4)2 + GeH3OC(CH3)(CHC(CH3)(O)) (acac is acetylacetonate, C5H7O2)", "note": "Its own record has doubts.", "ωB97M-V": 150.1, "PW6B95-D3(BJ)": 149.2, "PBE0-D3(BJ)": 147.8, "r²SCAN-D4": 162.0}], "agreement": {"margin": 4.0, "all methods": {"on_each_member's_sign": {"agree": 2, "disagree": 0}, "on_each_pair's_order": {"agree": 1, "disagree": 0}}, "PW6B95-D3(BJ) against ωB97M-V": {"on_each_member's_sign": {"agree": 2, "disagree": 0}, "on_each_pair's_order": {"agree": 1, "disagree": 0}, "mean_difference": -1.25, "mean_absolute_difference_as_percent_of_the_mean_size": 0.7, "mean_absolute_difference_in_changes_between_members_as_percent_of_their_mean_size": 1.4}, "PBE0-D3(BJ) against ωB97M-V": {"on_each_member's_sign": {"agree": 2, "disagree": 0}, "on_each_pair's_order": {"agree": 1, "disagree": 0}, "mean_difference": 1.1, "mean_absolute_difference_as_percent_of_the_mean_size": 1.9, "mean_absolute_difference_in_changes_between_members_as_percent_of_their_mean_size": 13.3}, "r²SCAN-D4 against ωB97M-V": {"on_each_member's_sign": {"agree": 2, "disagree": 0}, "on_each_pair's_order": {"agree": 1, "disagree": 0}, "mean_difference": 13.3, "mean_absolute_difference_as_percent_of_the_mean_size": 7.6, "mean_absolute_difference_in_changes_between_members_as_percent_of_their_mean_size": 5.5}}}, {"quantity": "the enthalpy of the fastest path's highest saddle over the free reactants at 298 K, in kJ/mol", "methods_and_checks": ["Single points in def2-TZVPD in PySCF, on ωB97X-D3(BJ) structures (or in a few cases ωB97X-V's) that the learned potential OrbMol-v2 proposed, with harmonic thermal terms. Each is one reaction of free molecules in the gas, which was listed by rule, and the pair may react faster in another way. Against measurements on small molecules, ωB97M-V missed three of our five marks. Its reaction enthalpies are off by 7 kJ/mol on average (8%) in 27 cases with no transition metal, which passed, and by 20 (24%) in 14 with one, which missed. Its 16 rates of abstraction are off threefold on average, which passed. Its 12 other rates are off twentyfold, and their changes between like cases by 106%, which missed. The worst are its only two of transition metals: Ti(NMe2)4 with NH3 is ten million times too slow, for no known reason, and Fe(CO)4 with H2, which changes spin, 20,000 times too fast. Its 20 activation energies are off by 7 kJ/mol (42%), which missed. In that order CCSD(T), which lacks that Ti case, is off by 6%, 16%, elevenfold, eightfold and 21%. Four more cases have no calculated rate. Nearly all the rates are of silanes and germanes, and none is of Mo, W, Ru, Rh or Ir, nor of an exchange between centres, a silylation, an addition to an oxo or a transfer of O."], "members": [{"member": "Ir(acac)(CO)2 + GeH4 → IrH(CO)2 + GeH3OC(CH3)(CHC(CH3)(O)) (acac is acetylacetonate, C5H7O2)", "ωB97M-V": 127.6, "PW6B95-D3(BJ)": 126.1, "PBE0-D3(BJ)": 129.7, "r²SCAN-D4": 133.3}, {"member": "Rh(C2H4)2(acac) + GeH4 → RhH(C2H4)2 + GeH3OC(CH3)(CHC(CH3)(O)) (acac is acetylacetonate, C5H7O2)", "note": "Its own record has doubts.", "ωB97M-V": 127.3, "PW6B95-D3(BJ)": 130.7, "PBE0-D3(BJ)": 131.1, "r²SCAN-D4": 125.5}], "agreement": {"margin": 4.0, "all methods": {"on_each_member's_sign": {"agree": 2, "disagree": 0}, "on_each_pair's_order": {"agree": 0, "disagree": 1}}, "PW6B95-D3(BJ) against ωB97M-V": {"on_each_member's_sign": {"agree": 2, "disagree": 0}, "on_each_pair's_order": {"agree": 0, "disagree": 0, "too_close_to_tell": 1}, "mean_difference": 0.95, "mean_absolute_difference_as_percent_of_the_mean_size": 1.9, "mean_absolute_difference_in_changes_between_members_as_percent_of_their_mean_size": null}, "PBE0-D3(BJ) against ωB97M-V": {"on_each_member's_sign": {"agree": 2, "disagree": 0}, "on_each_pair's_order": {"agree": 0, "disagree": 0, "too_close_to_tell": 1}, "mean_difference": 2.95, "mean_absolute_difference_as_percent_of_the_mean_size": 2.3, "mean_absolute_difference_in_changes_between_members_as_percent_of_their_mean_size": null}, "r²SCAN-D4 against ωB97M-V": {"on_each_member's_sign": {"agree": 2, "disagree": 0}, "on_each_pair's_order": {"agree": 0, "disagree": 0, "too_close_to_tell": 1}, "mean_difference": 1.95, "mean_absolute_difference_as_percent_of_the_mean_size": 2.9, "mean_absolute_difference_in_changes_between_members_as_percent_of_their_mean_size": null}}}]}